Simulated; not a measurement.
{"series": "The size of Mo on a site of Ge in crystals with a gap, at the charge 0", "what_changes": "the host", "about": "These values are gathered from the members' own records, and the series may have further members that aren't given here. A pair of members is compared in the methods that have both. The methods disagree on it if two put it in opposite orders, each by more than any stated margin, and it's otherwise too close to tell if one is within that margin. Signs are counted likewise. A percentage is null where the mean size is within the margin. Agreement between methods doesn't show that they're right.", "quantities": [{"quantity": "the relaxation volume, in Å³", "methods_and_checks": ["Plane-wave PAW DFT, from supercells' stresses, with each method on its own lattice. Against measurements, and as a share of their mean size, HSE06 missed the volumes of 12 dopants in Si, Ge, GaAs and diamond by 20% on average, the pressure shifts of 16 levels in Si, Ge, GaAs and InP by 19%, and the traceless dipoles of 6 defects in Si and diamond by 26%, with every clear sign right. Most of those levels' shifts are largely the band's own. No other host was checked, and so no oxide or nitride."], "members": [{"member": "germanium", "note": "This volume may depend on the supercell."}, {"member": "rutile GeO2", "HSE06": 6.4, "DD-r²SCAN": 6.7, "r²SCAN": 6.8}]}]}